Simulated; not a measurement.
{"material": "Pm-3m KMnF₃(110) on Ibam SiS₂(010)", "family": "junctions of semiconductors and insulators", "design": {"substrate": "SiS2", "film": "KMnF3", "fit": 1}, "method": "One abrupt interface between two stoichiometric slabs in vacuum, at 0 K, with the film strained to the substrate. Indices are on the axes of each space group's standard setting. Each crystal was relaxed beforehand in r²SCAN+rVV10 in VASP. The learned potential PET-MAD ranked its faces and endings, and with D3 chose the arrangement, and but for magnetic metals and some other magnets set the film's thinning and inner displacements and each slab's far face, which DFT holds as they are. r²SCAN+rVV10 in our DFT code (PAW, 480 eV, dipole correction) relaxed up to 6 Å on each side of the interface, and the same atoms of each slab alone, for up to three pairs of endings. The values are those of the pair with the highest work of separation less the cost of its two cuts, which is the potential's less what the bare slabs gain in DFT. Band edges are those of the unstrained bulk crystals in HSE06, plus any spin–orbit shift from r²SCAN in VASP, lined up by the atoms' potentials in each slab's middle, and followed to the interface along any field there.", "check_against_measurements": {"summary": "The valence offsets were compared with published measurements on 103 pairs, whatever face was measured, and the conduction offsets on 40, many of them derived from measured gaps. They were 0.91 and 0.93 eV off (root mean square). Half of the valence offsets were within 0.38 eV, but 19 missed by over 1 eV, and the worst by 3.9 eV. Sorted afterwards, those with a face that is said to be made neutral by a partly filled plane, or with a warning of a field, did no better than predicting no change, and those with a gap of over 6 eV were about 1.2 eV off. The work and the dipole are unchecked. About a fifth of the library was added after this comparison: most of its magnets, ordered alloys and semimetals, every crystal of over 24 atoms, and those with Pr, Nd or a noble gas.", "properties": {"valence offset": {"bar": "missed, with a mean error in a change of 0.92 eV, against a bar of 0.35 and 1.76 for predicting no change", "least_change_taken_as_resolved": "0.95 eV"}, "conduction offset": {"bar": "missed, with a mean error in a change of 0.70 eV, against a bar of 0.35 and 1.42 for predicting no change", "least_change_taken_as_resolved": "0.95 eV"}}}, "known_limit": "Our DFT code often warns that a k-mesh, which is shifted off Γ, lacks the crystal's symmetry. For 107 bulk crystals with that warning, the HSE06 gaps were within 0.1 eV of VASP's. Its effect on the slabs is untested.", "warnings": ["HSE06 can miss a magnet's gap by over 1 eV. It makes those of iron(III)'s and chromium(III)'s oxides too wide, and those of manganese(II)'s compounds too narrow.", "Nothing tests how far the two crystals would react in time, or whether this interface could be grown. Other faces, endings or oxygen contents can give very different values."], "caution": "Some of these results are doubtful; see the notes after them.", "substrate": {"formula": "SiS2", "space_group": "Ibam", "lattice_lengths_A": [5.58, 9.494, 5.525], "face": "(010)", "cells_in_the_ending": 1, "outer_planes_before_relaxing": "S₂, Si₂ at 1.1 Å, S₂ at 2.3 Å", "on_the_relaxed_bare_face": "each element's outermost atom lies at a depth of 0.0 Å for S and 1.2 Å for Si", "hse06_gap_eV": 3.88, "r2scan_rvv10_gap_without_spin_orbit_coupling_eV": 3.13, "spin_orbit_coupling_included": false, "bare_ionisation_energy_eV": 6.88, "bare_electron_affinity_eV": 3.01}, "film": {"formula": "KMnF3", "space_group": "Pm-3m", "lattice_lengths_A": [4.153, 4.153, 4.153], "face": "(110)", "cells_in_the_ending": 1, "outer_planes_before_relaxing": "F₂, K₂Mn₂F₂ at 1.5 Å, F₄ at 2.9 Å (the cut goes through a plane of F₄, and leaves it partly filled, with F₂)", "on_the_relaxed_bare_face": "each element's outermost atom lies at a depth of 0.0 Å for F, 1.1 Å for K and 1.1 Å for Mn", "space_group_note": "The group is that without the spins. The cell was relaxed in a magnetic order of lower symmetry.", "note": "The lattice lengths are the unstrained crystal's, and the bare levels the strained film's.", "hse06_gap_eV": 5.08, "r2scan_rvv10_gap_without_spin_orbit_coupling_eV": 3.21, "spin_orbit_coupling_included": false, "bare_ionisation_energy_eV": 6.81, "bare_electron_affinity_eV": 1.73}, "fit": "2 cells of KMnF₃(110) on 3 of SiS₂(010), with [1-10] along [100], in 92.5 Å² and 212 atoms; the film is strained by −0.2% and −5.0% in the plane and +2.2% along its normal", "values": {"valence_offset_eV": 0.33, "conduction_offset_eV": 1.53, "work_of_separation_J_per_m2": 0.23, "shortest_distance_across_A": 2.8, "interface_dipole_eV": 0.26, "alignment": "staggered (type II), with the lower conduction edge in SiS₂ and the higher valence edge in KMnF₃"}, "standard_errors": {}, "definitions": {"valence_offset_eV": "The film's valence edge less the substrate's.", "conduction_offset_eV": "The film's conduction edge less the substrate's.", "work_of_separation_J_per_m2": "The energy to part the interface into two relaxed slabs, with the film still strained.", "shortest_distance_across_A": "The shortest distance between an atom of the substrate and one of the film.", "interface_dipole_eV": "How far joining raises the film's levels against the substrate's, from where a common vacuum level puts them."}, "search": ["the learned potential PET-MAD, with D3's dispersion, relaxed 32 placings, and has a work of separation of 0.23 J/m² for this one", "SiS₂ ends, before relaxing and in one cell of its face, in S₂, Si₂ at 1.1 Å, S₂ at 2.3 Å", "KMnF₃ ends, before relaxing and in one cell of its face, in F₂, K₂Mn₂F₂ at 1.5 Å, F₄ at 2.9 Å (the cut goes through a plane of F₄, and leaves it partly filled, with F₂)", "the potential has no spin, and was given Zn in place of Mn"], "other_endings": [], "bonding": "shortest distance across 2.80 Å (F–S, the film's atom first); contacts within 1.17 times their covalent radii and 0.7 Å of both atoms' shortest: K–S 2.2 per nm² at 3.42–3.43 Å", "magnetism": ["bulk KMnF₃ is antiferromagnetic, with 4.6 µB on Mn, which came lowest from 4 collinear starts in VASP's r²SCAN before it was relaxed, by 16 meV for each magnetic atom; longer and non-collinear orders weren't tried, and the real crystal's may differ", "in our DFT code's spheres, which differ from VASP's, its magnetic atoms nearest the interface have 3.9 to 4.0 µB on Mn, against 4.0 µB on Mn at the bare face; inside the slab they have 4.1 µB on Mn", "KMnF₃'s cells are counted as magnetic ones, and its slab's moments needn't cancel", "with spins started as in the bulk, the joined cell has 0.0 µB, and its parts 0.0"], "moments_of_the_structures_atoms_bohr_magnetons": [-0.0, -0.0, 0.0, 0.0, 0.0, 0.0, 0.0, 0.0, -0.0, -0.0, 0.0, 0.0, 0.0, -0.0, -0.0, -0.0, 0.0, -0.0, -0.0, -0.0, -0.0, -0.0, -0.0, 0.0, 0.0, -0.0, -0.0, 0.0, 0.0, 0.0, 0.0, 0.0, -0.0, -0.0, 0.0, 0.0, 0.0, 0.0, -0.0, 0.0, 0.0, 0.0, 0.0, -0.0, 0.0, 0.0, 0.0, -0.0, -0.0, -0.0, 0.0, 0.0, 0.0, 0.0, 0.0, 0.0, -0.0, -0.0, 0.0, 0.0, -0.0, 0.0, 0.0, -0.0, -0.0, 0.0, 0.0, 0.0, 0.0, 0.0, 0.0, 0.0, 0.06, -0.06, -0.0, 3.82, 0.0, 0.0, -3.82, -0.0, 0.0, -0.01, -0.0, 0.01, -0.0, 4.05, -0.0, -0.0, -4.05, 0.0, -0.0, -0.0, 0.0, 0.0, 0.0, 4.13, -0.0, -0.0, -4.13, 0.0, 0.0, 0.0, -0.0, -0.0, 0.0, 4.13, -0.0, -0.0, -4.13, 0.0, 0.0, -0.0, -0.0, -0.0, -0.0, 4.13, -0.0, 0.0, -4.13, 0.0, -0.0, -0.0, 0.0, 0.0, -0.0, 4.14, -0.0, -0.0, -4.16, 0.0, 0.01, -0.01, -0.01, 0.0, -0.0, 3.97, 0.0, -0.0, -3.93, -0.0, -0.05, 0.05, 0.06, -0.06, -0.0, 3.82, 0.0, 0.0, -3.82, -0.0, 0.0, -0.01, -0.0, 0.01, -0.0, 4.05, -0.0, -0.0, -4.05, 0.0, -0.0, -0.0, 0.0, 0.0, 0.0, 4.13, -0.0, -0.0, -4.13, 0.0, 0.0, -0.0, -0.0, -0.0, 0.0, 4.13, -0.0, -0.0, -4.13, 0.0, 0.0, -0.0, 0.0, 0.0, 0.0, 4.13, -0.0, -0.0, -4.13, 0.0, -0.0, -0.0, 0.0, 0.0, -0.0, 4.15, -0.0, -0.0, -4.16, 0.0, 0.01, -0.01, -0.0, 0.01, -0.0, 3.98, -0.0, -0.0, -4.02, 0.0, -0.05, 0.05], "structure": {"cell_A": [[0.0, 5.58, 0.0], [-16.574, 0.0, 0.0], [0.0, 0.0, 51.84]], "symbols": "S S Si Si S S S S Si Si S S S S Si Si S S S S Si Si S S S S Si Si S S S S Si Si S S S S Si Si S S S S Si Si S S S S Si Si S S S S Si Si S S S S Si Si S S S S Si Si S S F F K Mn F K Mn F F F F F K Mn F K Mn F F F F F K Mn F K Mn F F F F F K Mn F K Mn F F F F F K Mn F K Mn F F F F F K Mn F K Mn F F F F F K Mn F K Mn F F F F F K Mn F K Mn F F F F F K Mn F K Mn F F F F F K Mn F K Mn F F F F F K Mn F K Mn F F F F F K Mn F K Mn F F F F F K Mn F K Mn F F F F F K Mn F K Mn F F F", "substrate_atoms": 72, "positions_from_the_learned_potential_A": [[-11.05, 3.94, 6.56], [-8.29, 1.65, 6.56], [-6.91, 2.79, 7.71], [-9.67, 2.79, 7.71], [-11.05, 1.63, 8.85], [-8.29, 3.95, 8.85], [-8.29, 1.17, 11.42], [-11.05, 4.41, 11.42], [-9.67, 5.58, 12.55], [-6.91, 5.58, 12.55], [-8.29, 4.41, 13.68], [-11.05, 1.17, 13.68], [-11.05, 3.96, 16.17], [-8.29, 1.62, 16.17], [-6.91, 2.79, 17.29], [-9.67, 2.79, 17.29], [-11.05, 1.62, 18.42], [-8.29, 3.96, 18.42], [-8.28, 1.25, 20.97], [-11.0, 4.46, 21.01], [-9.65, 0.1, 22.13], [-6.9, 0.11, 22.13], [-8.27, 4.59, 23.33], [-5.49, 1.26, 23.23], [-5.53, 3.94, 6.56], [-2.76, 1.65, 6.56], [-1.38, 2.79, 7.71], [-4.15, 2.79, 7.71], [-5.53, 1.63, 8.85], [-2.77, 3.95, 8.85], [-2.76, 1.17, 11.42], [-5.52, 4.41, 11.42], [-4.14, 5.58, 12.55], [-1.38, 5.58, 12.55], [-2.76, 4.41, 13.68], [-5.52, 1.17, 13.68], [-5.52, 3.96, 16.17], [-2.76, 1.62, 16.17], [-1.38, 2.79, 17.29], [-4.14, 2.79, 17.29], [-5.52, 1.62, 18.42], [-2.76, 3.96, 18.42], [-2.7, 1.13, 20.98], [-5.54, 4.47, 21.0], [-4.13, 0.03, 22.13], [-1.37, 5.5, 22.14], [-2.79, 4.43, 23.3], [-16.56, 1.05, 23.3], [-0.0, 3.94, 6.56], [-13.81, 1.65, 6.56], [-12.43, 2.79, 7.71], [-15.2, 2.79, 7.71], [-0.0, 1.63, 8.85], [-13.81, 3.95, 8.85], [-13.81, 1.17, 11.42], [-16.57, 4.41, 11.42], [-15.19, 5.58, 12.55], [-12.43, 5.58, 12.55], [-13.81, 4.41, 13.68], [-16.57, 1.17, 13.68], [-16.57, 3.96, 16.17], [-13.81, 1.62, 16.17], [-12.43, 2.79, 17.29], [-15.19, 2.79, 17.29], [-16.57, 1.62, 18.42], [-13.81, 3.96, 18.42], [-13.84, 1.11, 20.98], [-16.57, 4.32, 21.02], [-15.18, 5.5, 22.14], [-12.42, 0.01, 22.13], [-13.76, 4.41, 23.3], [-11.07, 1.24, 23.24], [-12.38, 2.85, 45.28], [-16.53, 2.85, 45.28], [-14.45, 1.63, 44.2], [-12.38, 4.22, 44.03], [-10.31, 4.45, 44.03], [-10.31, 1.63, 44.2], [-16.52, 4.22, 44.03], [-14.45, 4.45, 44.03], [-16.53, 0.24, 42.9], [-16.52, 2.99, 42.48], [-12.38, 0.24, 42.91], [-12.38, 2.99, 42.48], [-10.31, 4.22, 41.19], [-16.52, 1.42, 41.27], [-14.45, 1.39, 41.25], [-14.45, 4.22, 41.19], [-12.38, 1.42, 41.27], [-10.31, 1.39, 41.25], [-12.38, 2.81, 39.83], [-12.38, 0.02, 39.83], [-16.52, 2.81, 39.83], [-16.52, 0.02, 39.83], [-14.45, 1.42, 38.33], [-12.38, 4.21, 38.33], [-10.31, 4.21, 38.33], [-10.31, 1.42, 38.33], [-16.52, 4.21, 38.33], [-14.45, 4.21, 38.33], [-16.52, 0.02, 36.83], [-16.52, 2.81, 36.83], [-12.38, 0.02, 36.83], [-12.38, 2.81, 36.83], [-10.31, 4.21, 35.33], [-16.52, 1.42, 35.33], [-14.45, 1.42, 35.33], [-14.45, 4.21, 35.33], [-12.38, 1.42, 35.33], [-10.31, 1.42, 35.33], [-12.38, 2.81, 33.83], [-12.38, 0.02, 33.83], [-16.52, 2.81, 33.83], [-16.52, 0.02, 33.83], [-14.45, 1.42, 32.33], [-12.38, 4.21, 32.33], [-10.31, 4.21, 32.33], [-10.31, 1.42, 32.33], [-16.52, 4.21, 32.33], [-14.45, 4.21, 32.33], [-16.52, 0.02, 30.83], [-16.52, 2.81, 30.83], [-12.38, 0.02, 30.83], [-12.38, 2.81, 30.83], [-10.28, 4.22, 29.46], [-16.53, 1.43, 29.4], [-14.45, 1.39, 29.39], [-14.44, 4.23, 29.47], [-12.38, 1.42, 29.4], [-10.31, 1.38, 29.41], [-12.36, 2.98, 28.18], [-12.36, 0.21, 27.76], [-16.52, 3.0, 28.16], [-16.53, 0.28, 27.74], [-14.48, 1.63, 26.47], [-12.37, 4.2, 26.62], [-10.3, 4.4, 26.55], [-10.32, 1.56, 26.52], [-16.52, 4.27, 26.64], [-14.44, 4.45, 26.66], [-16.52, 2.98, 25.32], [-12.4, 2.78, 25.41], [-4.1, 2.85, 45.28], [-8.24, 2.85, 45.28], [-6.17, 1.63, 44.2], [-4.09, 4.22, 44.03], [-2.02, 4.45, 44.03], [-2.02, 1.63, 44.2], [-8.24, 4.22, 44.03], [-6.17, 4.45, 44.03], [-8.24, 0.24, 42.9], [-8.24, 2.99, 42.48], [-4.1, 0.24, 42.91], [-4.09, 2.99, 42.48], [-2.02, 4.22, 41.19], [-8.24, 1.42, 41.27], [-6.17, 1.39, 41.25], [-6.16, 4.22, 41.19], [-4.09, 1.42, 41.27], [-2.02, 1.39, 41.25], [-4.09, 2.81, 39.83], [-4.09, 0.02, 39.83], [-8.24, 2.81, 39.83], [-8.24, 0.02, 39.83], [-6.17, 1.42, 38.33], [-4.09, 4.21, 38.33], [-2.02, 4.21, 38.33], [-2.02, 1.42, 38.33], [-8.24, 4.21, 38.33], [-6.17, 4.21, 38.33], [-8.24, 0.02, 36.83], [-8.24, 2.81, 36.83], [-4.09, 0.02, 36.83], [-4.09, 2.81, 36.83], [-2.02, 4.21, 35.33], [-8.24, 1.42, 35.33], [-6.17, 1.42, 35.33], [-6.17, 4.21, 35.33], [-4.09, 1.42, 35.33], [-2.02, 1.42, 35.33], [-4.09, 2.81, 33.83], [-4.09, 0.02, 33.83], [-8.24, 2.81, 33.83], [-8.24, 0.02, 33.83], [-6.17, 1.42, 32.33], [-4.09, 4.21, 32.33], [-2.02, 4.21, 32.33], [-2.02, 1.42, 32.33], [-8.24, 4.21, 32.33], [-6.17, 4.21, 32.33], [-8.24, 0.02, 30.83], [-8.24, 2.81, 30.83], [-4.09, 0.02, 30.83], [-4.09, 2.81, 30.83], [-2.04, 4.23, 29.46], [-8.24, 1.4, 29.39], [-6.17, 1.38, 29.41], [-6.19, 4.22, 29.45], [-4.1, 1.42, 29.4], [-2.02, 1.39, 29.4], [-4.11, 2.98, 28.18], [-4.12, 0.2, 27.77], [-8.24, 2.95, 28.17], [-8.24, 0.14, 27.78], [-6.16, 1.55, 26.52], [-4.1, 4.2, 26.62], [-2.04, 4.45, 26.66], [-2.0, 1.62, 26.46], [-8.24, 4.15, 26.57], [-6.18, 4.4, 26.55], [-8.24, 2.63, 25.44], [-4.09, 2.77, 25.42]], "relaxed_positions_A": [[-11.05, 3.94, 6.56], [-8.29, 1.65, 6.56], [-6.91, 2.79, 7.71], [-9.67, 2.79, 7.71], [-11.05, 1.63, 8.85], [-8.29, 3.95, 8.85], [-8.29, 1.17, 11.42], [-11.05, 4.41, 11.42], [-9.67, 5.58, 12.55], [-6.91, 5.58, 12.55], [-8.29, 4.41, 13.68], [-11.05, 1.17, 13.68], [-11.05, 3.96, 16.17], [-8.29, 1.62, 16.17], [-6.91, 2.79, 17.29], [-9.67, 2.79, 17.29], [-11.05, 1.62, 18.42], [-8.29, 3.96, 18.42], [-8.29, 1.15, 20.93], [-11.02, 4.37, 20.96], [-9.66, 0.0, 22.09], [-6.9, 0.01, 22.09], [-8.28, 4.47, 23.28], [-5.5, 1.16, 23.21], [-5.53, 3.94, 6.56], [-2.76, 1.65, 6.56], [-1.38, 2.79, 7.71], [-4.15, 2.79, 7.71], [-5.53, 1.63, 8.85], [-2.77, 3.95, 8.85], [-2.76, 1.17, 11.42], [-5.52, 4.41, 11.42], [-4.14, 5.58, 12.55], [-1.38, 5.58, 12.55], [-2.76, 4.41, 13.68], [-5.52, 1.17, 13.68], [-5.52, 3.96, 16.17], [-2.76, 1.62, 16.17], [-1.38, 2.79, 17.29], [-4.14, 2.79, 17.29], [-5.52, 1.62, 18.42], [-2.76, 3.96, 18.42], [-2.72, 1.06, 20.95], [-5.54, 4.39, 20.96], [-4.14, -0.05, 22.09], [-1.37, 5.43, 22.09], [-2.8, 4.35, 23.26], [-16.57, 0.97, 23.26], [-0.0, 3.94, 6.56], [-13.81, 1.65, 6.56], [-12.43, 2.79, 7.71], [-15.2, 2.79, 7.71], [-0.0, 1.63, 8.85], [-13.81, 3.95, 8.85], [-13.81, 1.17, 11.42], [-16.57, 4.41, 11.42], [-15.19, 5.58, 12.55], [-12.43, 5.58, 12.55], [-13.81, 4.41, 13.68], [-16.57, 1.17, 13.68], [-16.57, 3.96, 16.17], [-13.81, 1.62, 16.17], [-12.43, 2.79, 17.29], [-15.19, 2.79, 17.29], [-16.57, 1.62, 18.42], [-13.81, 3.96, 18.42], [-13.84, 1.04, 20.95], [-16.57, 4.25, 20.96], [-15.19, 5.43, 22.09], [-12.42, -0.06, 22.09], [-13.77, 4.34, 23.26], [-11.06, 1.14, 23.22], [-12.38, 2.89, 45.43], [-16.53, 2.89, 45.43], [-14.46, 1.67, 44.35], [-12.38, 4.26, 44.17], [-10.31, 4.49, 44.17], [-10.31, 1.67, 44.35], [-16.52, 4.26, 44.17], [-14.45, 4.49, 44.17], [-16.53, 0.28, 43.05], [-16.52, 3.03, 42.62], [-12.38, 0.28, 43.05], [-12.38, 3.03, 42.62], [-10.31, 4.27, 41.34], [-16.53, 1.46, 41.41], [-14.45, 1.43, 41.39], [-14.45, 4.27, 41.34], [-12.38, 1.46, 41.41], [-10.31, 1.43, 41.39], [-12.38, 2.85, 39.97], [-12.38, 0.06, 39.97], [-16.52, 2.85, 39.97], [-16.52, 0.06, 39.97], [-14.45, 1.46, 38.47], [-12.38, 4.25, 38.47], [-10.31, 4.25, 38.47], [-10.31, 1.46, 38.47], [-16.52, 4.25, 38.47], [-14.45, 4.25, 38.47], [-16.52, 0.06, 36.97], [-16.52, 2.85, 36.97], [-12.38, 0.06, 36.97], [-12.38, 2.85, 36.97], [-10.31, 4.25, 35.47], [-16.52, 1.46, 35.47], [-14.45, 1.46, 35.47], [-14.45, 4.25, 35.47], [-12.38, 1.46, 35.47], [-10.31, 1.46, 35.47], [-12.38, 2.85, 33.97], [-12.38, 0.06, 33.97], [-16.52, 2.85, 33.97], [-16.52, 0.06, 33.97], [-14.45, 1.46, 32.47], [-12.38, 4.25, 32.47], [-10.31, 4.25, 32.47], [-10.31, 1.46, 32.47], [-16.52, 4.25, 32.47], [-14.45, 4.25, 32.47], [-16.52, 0.06, 30.97], [-16.52, 2.85, 30.97], [-12.38, 0.06, 30.97], [-12.38, 2.85, 30.97], [-10.28, 4.26, 29.53], [-16.53, 1.49, 29.44], [-14.45, 1.43, 29.45], [-14.42, 4.26, 29.55], [-12.38, 1.47, 29.43], [-10.31, 1.42, 29.47], [-12.34, 3.15, 28.22], [-12.35, 0.31, 27.7], [-16.53, 3.19, 28.25], [-16.53, 0.42, 27.67], [-14.47, 1.62, 26.48], [-12.38, 4.25, 26.48], [-10.3, 4.44, 26.4], [-10.31, 1.56, 26.53], [-16.52, 4.33, 26.54], [-14.44, 4.48, 26.62], [-16.52, 2.79, 25.39], [-12.41, 2.61, 25.42], [-4.1, 2.89, 45.43], [-8.24, 2.89, 45.43], [-6.17, 1.67, 44.35], [-4.09, 4.26, 44.17], [-2.02, 4.49, 44.17], [-2.03, 1.67, 44.35], [-8.24, 4.26, 44.17], [-6.17, 4.49, 44.17], [-8.24, 0.28, 43.05], [-8.24, 3.03, 42.62], [-4.1, 0.28, 43.05], [-4.09, 3.03, 42.62], [-2.02, 4.27, 41.34], [-8.24, 1.46, 41.41], [-6.17, 1.43, 41.39], [-6.17, 4.27, 41.34], [-4.1, 1.46, 41.41], [-2.02, 1.43, 41.39], [-4.09, 2.85, 39.97], [-4.09, 0.06, 39.97], [-8.24, 2.85, 39.97], [-8.24, 0.06, 39.97], [-6.17, 1.46, 38.47], [-4.09, 4.25, 38.47], [-2.02, 4.25, 38.47], [-2.02, 1.46, 38.47], [-8.24, 4.25, 38.47], [-6.17, 4.25, 38.47], [-8.24, 0.06, 36.97], [-8.24, 2.85, 36.97], [-4.09, 0.06, 36.97], [-4.09, 2.85, 36.97], [-2.02, 4.25, 35.47], [-8.24, 1.46, 35.47], [-6.17, 1.46, 35.47], [-6.17, 4.25, 35.47], [-4.09, 1.46, 35.47], [-2.02, 1.46, 35.47], [-4.09, 2.85, 33.97], [-4.09, 0.06, 33.97], [-8.24, 2.85, 33.97], [-8.24, 0.06, 33.97], [-6.17, 1.46, 32.47], [-4.09, 4.25, 32.47], [-2.02, 4.25, 32.47], [-2.02, 1.46, 32.47], [-8.24, 4.25, 32.47], [-6.17, 4.25, 32.47], [-8.24, 0.06, 30.97], [-8.24, 2.85, 30.97], [-4.09, 0.06, 30.97], [-4.09, 2.85, 30.97], [-2.05, 4.26, 29.55], [-8.24, 1.45, 29.42], [-6.17, 1.42, 29.47], [-6.2, 4.26, 29.53], [-4.1, 1.47, 29.43], [-2.03, 1.43, 29.45], [-4.14, 3.14, 28.21], [-4.12, 0.3, 27.71], [-8.24, 3.09, 28.16], [-8.24, 0.21, 27.74], [-6.16, 1.56, 26.54], [-4.1, 4.24, 26.47], [-2.04, 4.47, 26.61], [-2.0, 1.61, 26.47], [-8.24, 4.19, 26.39], [-6.18, 4.44, 26.39], [-8.24, 2.46, 25.42], [-4.07, 2.6, 25.42]], "largest_force_eV_per_A": 0.036}, "notes_on_the_results": {"warnings": ["KMnF₃'s bare levels, and so the dipole, are those of its partly filled plane, and may be far from a real surface's. So may the line-up, where the crystals hardly bond."]}, "run_times": ["structure search with the learned potential PET-MAD and D3 (212 atoms): 477 s on 16 vCPUs (AMD EPYC).", "r²SCAN+rVV10 potentials and edges of a bulk crystal in our DFT code, 2 runs (6 to 10 atoms): 4 to 7 s each on 16 vCPUs (AMD EPYC).", "HSE06 band edges of a bulk crystal in our DFT code, 2 runs (6 to 10 atoms): 7 to 36 s each on 16 vCPUs (AMD EPYC, Intel Xeon).", "r²SCAN+rVV10 relaxation of a slab in our DFT code (212 atoms): 2,033 s on 60 vCPUs (AMD EPYC).", "r²SCAN+rVV10 single point of a slab in our DFT code (212 atoms): 240 s on 60 vCPUs (AMD EPYC).", "r²SCAN+rVV10 relaxation of a slab in our DFT code, 2 runs (72 to 140 atoms): 34 to 1,012 s each on 16 vCPUs (AMD EPYC, Intel Xeon).", "r²SCAN+rVV10 single point of a slab in our DFT code, 2 runs (72 to 140 atoms): 57 to 262 s each on 16 vCPUs (AMD EPYC, Intel Xeon)."]}